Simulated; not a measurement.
{"material": "P6₃/mmc MnSb(10-10) on P4₂/mnm SnO₂(100)", "family": "metals on semiconductors and insulators", "design": {"substrate": "SnO2", "film": "MnSb", "fit": 1}, "method": "One abrupt interface between two stoichiometric slabs in vacuum, at 0 K, with the film strained to the substrate. Indices are on the axes of each space group's standard setting. Each crystal was relaxed beforehand in r²SCAN+rVV10 in VASP. The learned potential PET-MAD ranked its faces and endings, and with D3 chose the arrangement, and but for magnetic metals and some other magnets set the film's thinning and inner displacements and each slab's far face, which DFT holds as they are. r²SCAN+rVV10 in our DFT code (PAW, 480 eV, dipole correction) relaxed up to 6 Å on each side of the interface, and the same atoms of each slab alone, for up to three pairs of endings. The values are those of the pair with the highest work of separation less the cost of its two cuts, which is the potential's less what the bare slabs gain in DFT. Band edges are those of the unstrained bulk crystals in HSE06, plus any spin–orbit shift from r²SCAN in VASP, lined up by the atoms' potentials in each slab's middle, and followed to the interface along any field there.", "check_against_measurements": {"summary": "The barriers were compared with published measurements on 249 pairs, whatever face was measured and with a pair's two barriers related by its measured gap, and were 0.45 eV off for electrons and 0.53 for holes (root mean square), with the largest misses on wide gaps. Their differences between two substrates under one metal beat predicting none, though for electrons only narrowly without the gaps of over 5 eV, but those between two metals on one substrate didn't: they were 0.44 eV off against 0.38, though 70% of those measured at 0.2 eV or more had the right sign. The works were compared with those of 62 pairs, mostly from liquid drops on ceramics or glass and then raised by 28% (the median by which the solid metals' calculated surface energies exceed their liquids' measured surface tensions), and were 0.76 J/m² too high on average, most of all on nitrides, SiC and diamond, and their differences were worse than predicting none (1.04 against 0.54 J/m²). The dipole is unchecked. Where two metals' barriers were calculated to differ by 0.65 eV or more, the measured difference was typically a third of that, so a ranking of metals is the calculation's, and may not hold in real contacts. The 25 electron barriers that were calculated at 0.6 eV or less, with 1.5 eV or more for holes, were 0.5 eV too low on average. About a fifth of the library was added after this comparison: most of its magnets, ordered alloys and semimetals, every crystal of over 24 atoms, and those with Pr, Nd or a noble gas. Eleven electron barriers with those metals, seven of them Cr's, were then 0.77 eV off, or 0.43 without Cr on BN, which was 2.2 eV too low. Three more were stopped unfinished.", "properties": {"electron barrier": {"bar": "missed, with an error in a change of substrate of 0.63 eV, against a bar of 0.40 and 1.31 for predicting no change", "least_change_taken_as_resolved": "0.65 eV"}, "hole barrier": {"bar": "missed, with an error in a change of substrate of 0.80 eV, against a bar of 0.40 and 1.71 for predicting no change", "least_change_taken_as_resolved": "0.8 eV"}}, "failed": {"a barrier's change between two metals on one substrate": "an error of 0.44 eV, against a bar of 0.40 and 0.38 for predicting no change", "work of separation": "an error in a change of 1.04 J/m², against a bar of 0.45 and 0.54 for predicting no change"}}, "known_limit": "Against measurements of liquid metals on crystals with a gap, this method's works of separation did worse than predicting no change. They are those of ideal, clean faces, and can be many times the measured ones, above all on diamond, SiC and nitrides.", "warnings": ["r²SCAN often makes a magnetic metal's moments too large, as it may MnSb's.", "Nothing tests how far the two crystals would react in time, or whether this interface could be grown. Other faces, endings or oxygen contents can give very different values."], "caution": "Some of these results are doubtful; see the notes after them.", "substrate": {"formula": "SnO2", "space_group": "P4_2/mnm", "lattice_lengths_A": [4.752, 4.752, 3.205], "face": "(100)", "cells_in_the_ending": 1, "outer_planes_before_relaxing": "O, Sn at 0.9 Å, O at 1.8 Å, O at 2.4 Å", "on_the_relaxed_bare_face": "each element's outermost atom lies at a depth of 0.0 Å for O and 1.0 Å for Sn", "hse06_gap_eV": 2.85, "r2scan_rvv10_gap_without_spin_orbit_coupling_eV": 1.75, "spin_orbit_coupling_included": true, "bare_ionisation_energy_eV": 9.28, "bare_electron_affinity_eV": 6.43}, "film": {"formula": "MnSb", "space_group": "P6_3/mmc", "lattice_lengths_A": [4.125, 4.125, 5.763], "face": "(10-10)", "cells_in_the_ending": 1, "outer_planes_before_relaxing": "Sb, Mn₂ at 1.2 Å, Sb at 2.4 Å", "on_the_relaxed_bare_face": "each element's outermost atom lies at a depth of 0.0 Å for Sb and 1.3 Å for Mn", "note": "The lattice lengths are the unstrained crystal's, and the bare levels the strained film's.", "bare_work_function_eV": 4.68}, "fit": "2 cells of MnSb(10-10) on 3 of SnO₂(100), with [0001] along [01-1], in 45.7 Å² and 104 atoms; the film is strained by +0.6% and −4.5% in the plane and +2.1% along its normal", "values": {"electron_barrier_eV": -0.34, "hole_barrier_eV": 3.19, "work_of_separation_J_per_m2": 0.94, "shortest_distance_across_A": 1.87, "interface_dipole_eV": -1.41}, "standard_errors": {"electron_barrier_eV": 0.34, "hole_barrier_eV": 0.34, "interface_dipole_eV": 0.34}, "definitions": {"electron_barrier_eV": "The substrate's conduction edge less the Fermi level.", "hole_barrier_eV": "The Fermi level less the substrate's valence edge.", "work_of_separation_J_per_m2": "The energy to part the interface into two relaxed slabs, with the film still strained.", "shortest_distance_across_A": "The shortest distance between an atom of the substrate and one of the film.", "interface_dipole_eV": "How far joining raises the film's levels against the substrate's, from where a common vacuum level puts them.", "standard_errors": "Rough allowances for tied endings, a field in a slab, charge in r²SCAN's bands or a semimetal's gap on the k-mesh. They aren't statistical, and leave out the method's own error."}, "search": ["the learned potential PET-MAD, with D3's dispersion, relaxed 32 placings, and has a work of separation of 1.87 J/m² for this one", "SnO₂ ends, before relaxing and in one cell of its face, in O, Sn at 0.9 Å, O at 1.8 Å, O at 2.4 Å", "MnSb ends, before relaxing and in one cell of its face, in Sb, Mn₂ at 1.2 Å, Sb at 2.4 Å", "the potential has no spin, and was given V in place of Mn", "in the search, magnetic MnSb kept its bulk's structure throughout"], "other_endings": [], "bonding": "shortest distance across 1.87 Å (Mn–O, the film's atom first); contacts within 1.17 times their covalent radii and 0.7 Å of both atoms' shortest: Mn–O 8.8 per nm² at 1.87–1.99 Å, Sb–Sn 4.4 per nm² at 2.80–3.01 Å", "magnetism": ["bulk MnSb is ferromagnetic, with 3.8 µB on Mn and 3.7 µB for each formula unit, which came lowest from 6 collinear starts in VASP's r²SCAN before it was relaxed, by 80 meV for each magnetic atom; longer and non-collinear orders weren't tried, and the real crystal's may differ", "in our DFT code's spheres, which differ from VASP's, its magnetic atoms nearest the interface have 3.0 to 3.5 µB on Mn, against 3.9 µB on Mn at the bare face; inside the slab they have 3.7 µB on Mn", "with spins started as in the bulk, the joined cell has 58.1 µB, and its parts 58.6"], "moments_of_the_structures_atoms_bohr_magnetons": [0.0, 0.0, 0.0, 0.0, 0.0, 0.0, 0.0, 0.0, 0.0, 0.0, 0.0, 0.0, 0.0, 0.0, 0.0, -0.0, -0.0, -0.0, -0.0, 0.0, -0.02, 0.02, 0.0, 0.06, 0.0, 0.0, 0.0, 0.0, 0.0, 0.0, 0.0, 0.0, 0.0, 0.0, 0.0, 0.0, 0.0, 0.0, -0.0, -0.0, 0.0, -0.0, -0.0, -0.0, -0.0, -0.02, -0.02, -0.02, 0.0, 0.0, 0.0, 0.0, 0.0, 0.0, 0.0, 0.0, 0.0, 0.0, 0.0, 0.0, 0.0, 0.0, 0.0, -0.0, 0.0, -0.0, 0.0, -0.0, -0.0, -0.0, 0.01, 0.09, -0.19, 3.91, 3.91, -0.15, -0.16, 3.71, 3.71, -0.16, -0.15, 3.75, 3.73, -0.17, -0.14, 3.15, 2.96, -0.15, -0.19, 3.91, 3.91, -0.16, -0.16, 3.71, 3.71, -0.16, -0.15, 3.71, 3.73, -0.16, -0.16, 3.39, 3.46, -0.12], "structure": {"cell_A": [[3.205, 4.752, 0.0], [-6.41, 4.752, 0.0], [0.0, 0.0, 48.0]], "symbols": "O Sn O O Sn O O Sn O O Sn O O Sn O O Sn O O Sn O O Sn O O Sn O O Sn O O Sn O O Sn O O Sn O O Sn O O Sn O O Sn O O Sn O O Sn O O Sn O O Sn O O Sn O O Sn O O Sn O O Sn O Sb Mn Mn Sb Sb Mn Mn Sb Sb Mn Mn Sb Sb Mn Mn Sb Sb Mn Mn Sb Sb Mn Mn Sb Sb Mn Mn Sb Sb Mn Mn Sb", "substrate_atoms": 72, "positions_from_the_learned_potential_A": [[-3.21, 6.48, 7.16], [-1.6, 7.07, 8.2], [-3.2, 8.18, 9.06], [-1.6, 5.72, 9.71], [-3.21, 4.76, 10.6], [-4.81, 3.82, 11.51], [-3.2, 6.2, 12.06], [-1.6, 7.13, 12.97], [-3.2, 8.05, 13.89], [-1.6, 5.68, 14.42], [-3.2, 4.75, 15.35], [-4.81, 3.83, 16.27], [-3.2, 6.2, 16.8], [-1.6, 7.13, 17.72], [-3.2, 8.05, 18.65], [-1.6, 5.68, 19.17], [-3.2, 4.75, 20.1], [-4.8, 3.83, 21.01], [-3.22, 6.18, 21.61], [-1.6, 7.15, 22.45], [-3.18, 8.13, 23.39], [-1.57, 5.87, 24.03], [-3.1, 4.81, 24.74], [-2.83, 7.47, 27.57], [-0.0, 1.73, 7.16], [-4.81, 7.07, 8.2], [0.0, 3.43, 9.06], [-4.81, 5.72, 9.71], [-0.0, 0.01, 10.6], [1.6, 3.82, 11.51], [0.0, 1.45, 12.06], [1.6, 2.38, 12.97], [0.0, 3.3, 13.89], [-4.81, 5.68, 14.42], [0.0, 0.0, 15.35], [1.6, 3.83, 16.27], [-0.0, 1.45, 16.8], [1.6, 2.38, 17.72], [0.0, 3.3, 18.65], [-4.81, 5.68, 19.17], [0.0, 0.0, 20.1], [1.6, 3.84, 21.04], [0.02, 1.4, 21.62], [1.61, 2.4, 22.49], [-0.01, 3.25, 23.41], [-4.79, 5.7, 24.05], [-0.12, 0.1, 24.83], [1.75, 3.73, 25.75], [-0.0, 6.48, 7.16], [-1.6, 2.32, 8.2], [-3.2, 3.43, 9.06], [1.6, 5.72, 9.71], [-0.0, 4.76, 10.6], [-1.6, 3.82, 11.51], [0.0, 6.2, 12.06], [-1.6, 2.38, 12.97], [-3.2, 3.3, 13.89], [1.6, 5.68, 14.42], [-0.0, 4.75, 15.35], [-1.6, 3.83, 16.27], [0.0, 6.2, 16.8], [-1.6, 2.38, 17.72], [-3.2, 3.3, 18.65], [1.6, 5.68, 19.17], [-0.0, 4.75, 20.1], [-1.6, 3.83, 21.03], [-0.01, 6.2, 21.56], [-1.6, 2.35, 22.46], [-3.18, 3.36, 23.35], [1.48, 5.79, 24.06], [0.01, 4.54, 25.07], [0.26, 5.22, 27.54], [-2.91, 7.52, 40.84], [1.1, 2.77, 39.62], [-0.51, 0.39, 39.62], [-1.31, 2.77, 38.41], [1.9, 3.96, 37.19], [-0.51, 3.96, 35.97], [-2.11, 1.58, 35.97], [0.3, 1.58, 34.76], [-2.91, 7.52, 33.54], [1.1, 2.77, 32.33], [-0.51, 0.39, 32.33], [-1.31, 2.77, 31.11], [1.9, 3.96, 29.89], [-3.71, 6.33, 28.68], [-5.31, 3.96, 28.68], [0.3, 1.58, 27.46], [0.3, 5.15, 40.84], [-2.11, 5.15, 39.62], [-3.71, 2.77, 39.62], [-4.51, 5.15, 38.41], [-1.31, 6.33, 37.19], [-3.71, 6.33, 35.97], [-5.31, 3.96, 35.97], [-2.91, 3.96, 34.76], [0.3, 5.15, 33.54], [-2.11, 5.15, 32.33], [-3.71, 2.77, 32.33], [-4.51, 5.15, 31.11], [-1.31, 6.33, 29.89], [-0.51, 3.96, 28.68], [-2.11, 1.58, 28.68], [-2.91, 3.96, 27.46]], "relaxed_positions_A": [[-3.21, 6.48, 7.16], [-1.6, 7.07, 8.2], [-3.2, 8.18, 9.06], [-1.6, 5.72, 9.71], [-3.21, 4.76, 10.6], [-4.81, 3.82, 11.51], [-3.2, 6.2, 12.06], [-1.6, 7.13, 12.97], [-3.2, 8.05, 13.89], [-1.6, 5.68, 14.42], [-3.2, 4.75, 15.35], [-4.81, 3.83, 16.27], [-3.2, 6.2, 16.8], [-1.6, 7.13, 17.72], [-3.2, 8.05, 18.65], [-1.6, 5.68, 19.17], [-3.2, 4.75, 20.1], [-4.81, 3.82, 21.02], [-3.21, 6.18, 21.58], [-1.61, 7.12, 22.44], [-3.16, 8.01, 23.44], [-1.59, 5.71, 24.06], [-3.32, 4.81, 24.69], [-2.74, 8.05, 27.06], [-0.0, 1.73, 7.16], [-4.81, 7.07, 8.2], [0.0, 3.43, 9.06], [-4.81, 5.72, 9.71], [-0.0, 0.01, 10.6], [1.6, 3.82, 11.51], [0.0, 1.45, 12.06], [1.6, 2.38, 12.97], [0.0, 3.3, 13.89], [-4.81, 5.68, 14.42], [0.0, 0.0, 15.35], [1.6, 3.83, 16.27], [0.0, 1.45, 16.8], [1.6, 2.38, 17.72], [0.0, 3.3, 18.65], [-4.81, 5.68, 19.17], [0.0, 0.0, 20.1], [1.61, 3.85, 21.03], [0.01, 1.47, 21.53], [1.59, 2.42, 22.5], [-0.06, 3.44, 23.31], [-4.87, 5.71, 23.87], [-0.01, -0.28, 25.15], [1.41, 3.57, 25.56], [-0.0, 6.48, 7.16], [-1.6, 2.32, 8.2], [-3.2, 3.43, 9.06], [1.6, 5.72, 9.71], [-0.0, 4.76, 10.6], [-1.6, 3.82, 11.51], [0.0, 6.2, 12.06], [-1.6, 2.38, 12.97], [-3.2, 3.3, 13.89], [1.6, 5.68, 14.42], [0.0, 4.75, 15.35], [-1.6, 3.83, 16.27], [0.0, 6.2, 16.8], [-1.6, 2.38, 17.72], [-3.2, 3.3, 18.65], [1.6, 5.68, 19.17], [0.0, 4.75, 20.1], [-1.62, 3.82, 21.01], [-0.0, 6.17, 21.6], [-1.58, 2.36, 22.46], [-3.21, 3.26, 23.41], [1.7, 5.81, 24.04], [0.12, 4.87, 24.8], [-0.02, 5.61, 26.72], [-2.9, 7.97, 40.53], [1.11, 3.22, 39.31], [-0.49, 0.85, 39.31], [-1.3, 3.22, 38.1], [1.91, 4.41, 36.88], [-0.49, 4.41, 35.66], [-2.1, 2.03, 35.66], [0.31, 2.03, 34.45], [-2.9, 7.97, 33.23], [1.08, 3.22, 32.03], [-0.48, 0.86, 32.03], [-1.31, 3.19, 30.67], [1.89, 4.45, 29.67], [-3.63, 6.89, 28.28], [-5.33, 4.37, 28.47], [0.39, 1.94, 27.14], [0.31, 5.6, 40.53], [-2.1, 5.6, 39.31], [-3.7, 3.22, 39.31], [-4.5, 5.6, 38.1], [-1.3, 6.79, 36.88], [-3.7, 6.79, 35.66], [-5.3, 4.41, 35.66], [-2.9, 4.41, 34.45], [0.31, 5.6, 33.23], [-2.1, 5.57, 32.04], [-3.68, 3.23, 32.04], [-4.48, 5.63, 30.74], [-1.25, 6.74, 29.7], [-0.43, 4.38, 28.23], [-2.16, 1.9, 28.03], [-2.93, 4.43, 27.44]], "largest_force_eV_per_A": 0.05}, "notes_on_the_results": {"warnings": ["The Fermi level has reached r²SCAN's own conduction band, whose carriers hold it back, so the barriers are less sure. The edges are read just behind the relaxed atoms.", "A negative barrier's size isn't reliable, since the edges were corrected after the charge had settled, and the k-mesh misses the band's extremum. It means that there is little or no barrier, and that the other is about the gap.", "The joined cell has rearranged, moving an atom of O in SnO₂ by 4.9 Å, and another search could end elsewhere.", "The crystals have begun to react or mix, and the values include that. These atoms have lost at least half of their shortest bonds to their own crystal, and are bonded to the other: 2 O of SnO₂ (from Sn to Mn)."]}, "run_times": ["structure search with the learned potential PET-MAD and D3 (104 atoms): 268 s on 16 vCPUs (AMD EPYC).", "r²SCAN+rVV10 potentials and edges of a bulk crystal in our DFT code (6 atoms): 6 s on 16 vCPUs (Intel Xeon).", "HSE06 band edges of a bulk crystal in our DFT code (6 atoms): 5 s on 16 vCPUs (AMD EPYC).", "r²SCAN+rVV10 relaxation of a slab in our DFT code, 4 runs (32 to 104 atoms): 56 to 2,477 s each on 16 vCPUs (AMD EPYC, Intel Xeon).", "r²SCAN+rVV10 single point of a slab in our DFT code (104 atoms): 287 s on 60 vCPUs (Intel Xeon).", "r²SCAN+rVV10 single point of a slab in our DFT code, 2 runs (32 to 72 atoms): 79 to 99 s each on 16 vCPUs (Intel Xeon)."]}